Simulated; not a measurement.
{"formula": "Ac2Ga2S", "space_group": "R-3m", "property": "orbital make-up of the electronic states", "method": {"name": "r²SCAN+rVV10, with Löwdin's projections of the states", "program": "our DFT code", "known_error": "In our tests on 61 crystals, our DFT code and VASP agreed within 0.05 eV on a centre and 1 point on a share nine times in ten, but another choice of orbitals often changes a share by 10 to 60% of itself, and typically moves a centre by 0.1 eV, or by 0.3 for an early metal's d and 0.7 for a metal's p."}, "notes": ["Our DFT code projects the states on free atoms' orbitals, made orthogonal by Löwdin's method, and our own script averages over energy, so counts and shares are approximate.", "A shell's centre is the mean energy of the middle 80% of its filled states, over all its element's atoms, and its marks are the means around their 10% and 90% points. Its count includes its share of the bonds, so a formally empty shell has one too.", "Energies are from the Fermi level, and states are counted down to −12 eV, or −17 for Ac 6d, Ga 4s, Ga 4p and S 3p. A shell may have gaps between its marks, so its centre is a mean and needn't be a level. Weight in a distant band can pull a mark far out, and the centre too.", "Densities of states are of both spins, and are converged to about 5%, except beside narrow peaks and in dips. Those at the Fermi level are averaged over about 0.1 eV, so beside a steep edge they take in its tail.", "The rest of the states lies in shells that aren't named, such as most elements' outer s, or in no orbital, as between the atoms. Most metals' empty p shells aren't projected on, so their neighbours' counts and shares take in part of that weight.", "The d shell of Ac is wide enough to take in part of the neighbours' states, so its weight in the filled states and at the Fermi level can be too high.", "The f shell of Ac is empty in the free atom, so its count is mixed in from other states, and its weight in the filled states and at the Fermi level depends much on the projection.", "The values leave out spin–orbit coupling."], "structure": {"cell": {"a": 4.34, "c": 24.772}, "sites": [["Ac", "6c", 0, 0, 0.4073], ["Ga", "6c", 0, 0, 0.1753], ["S", "3a", 0, 0, 0]], "relaxed_in": "r²SCAN+rVV10", "starting_structure": "a guess, made by putting other elements into another crystal's structure, and relaxing or resizing it with learned potentials"}, "values": {"filled_shells": {"Ac 6d": {"electrons_per_atom": 2.1, "centre_eV": null, "lower_mark_eV": null, "upper_mark_eV": -0.4}, "Ac 5f": {"electrons_per_atom": 0.3, "centre_eV": -3.13, "lower_mark_eV": -5.9, "upper_mark_eV": -0.5}, "Ga 4s": {"electrons_per_atom": 1.0, "centre_eV": -6.64, "lower_mark_eV": -9.1, "upper_mark_eV": -3.4}, "Ga 4p": {"electrons_per_atom": 2.2, "centre_eV": null, "lower_mark_eV": null, "upper_mark_eV": -0.7}, "S 3p": {"electrons_per_atom": 4.5, "centre_eV": -4.28, "lower_mark_eV": -5.1, "upper_mark_eV": -3.7}}, "states_at_the_fermi_level_per_eV_per_atom": 0.37, "mean_states_per_eV_per_atom_in_ranges_from_the_fermi_level": {"−1.5 to 0 eV": 0.51, "−0.3 to 0 eV": 0.33, "0 to 0.3 eV": 0.3, "0 to 1.5 eV": 0.35}, "shares_at_the_fermi_level_percent": {"Ac 6d": 64, "Ga 4p": 16, "Ac 5f": 9, "S 3p": 4, "Ga 4s": 1, "the rest": 6}, "states_at_the_fermi_level_per_eV_per_atom_of_its_element": {"Ac 6d": 0.58, "Ac 5f": 0.078, "Ga 4s": 0.007, "Ga 4p": 0.15, "S 3p": 0.08}}, "ground_state": {"method": "r²SCAN+rVV10", "program": "our DFT code", "energy_above_hull_meV_per_atom": 0, "magnetic_order": "none"}, "notes_on_the_results": {"notes": ["Part of Ac 6d lies far down, among the s bands, which pull its lower mark down to −10.2 eV, and can pull its centre too, which comes out at −2.90 eV, so neither is given as a value.", "Part of Ga 4p lies far down, among the s bands, which pull its lower mark down to −9.5 eV, and can pull its centre too, which comes out at −2.63 eV, so neither is given as a value.", "Within 1.5 eV of the Fermi level the density of states, per eV and atom and averaged over about 0.1 eV, is highest (0.71) at −0.70 eV. It stays above half of that from −2.08 to −0.43 eV, which reaches beyond those 1.5 eV. Within 1.5 eV of the Fermi level it is lowest (0.26) at +0.30 eV."]}, "run_times": {"this_property": ["Our DFT code, r²SCAN+rVV10 single point with density of states (5 atoms, 10×10×10 k-mesh, 18×18×18 k-mesh for the density of states): 1.8 min on 16 vCPUs (Intel Xeon)."]}}